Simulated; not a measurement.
{"property": "local vibrational modes of a defect", "host": "wurtzite AlN", "formula": "AlN", "defect": "B on a site of Al paired with a vacancy of Al", "symbol": "B_Al–v_Al", "charge": "-1", "space_group_of_the_host": "P6_3mc", "series": ["Local modes of B on a site of Al paired with another defect, in wurtzite AlN", "Local modes of B_Al–v_Al in wurtzite AlN, by charge", "Local modes of B_Al–v_Al(-1) across hosts"], "method": "Every value is calculated by DFT, and not measured, in the plane-wave PAW program VASP 6.6.1, and is in the meta-GGA r²SCAN unless it's under another method's name. The cell has 72 sites, on the lattice of r²SCAN in our DFT code, with one mean-value k-point, a cutoff of 500 eV and the PAW files Al, B_GW and N_GW_new. Its charge has a uniform background, and its forces no correction for that. Each run began with a rough one in PBEsol, from neutral atoms, whose mismatch in charge can set off a BRMIX warning there. The form and spin that it starts from were the lowest at this charge in HSE06, in a search of many sites, shapes and spins in our DFT code, on an earlier build, in which this charge is stable for some Fermi levels. That leaves out states whose carrier spreads into the host's bands. Such a search misses a lower form in about 4% of cases. r²SCAN relaxed that start, and moved the light atom (B#1) by ±0.02 Å along three axes. The other force constants began as the perfect supercell's in r²SCAN, with guessed springs for new bonds. Those that a local mode needs were then calculated, by further moves along it, until at least 95% of it lay along calculated moves. That analysis is by our own code. To compare methods, the screened hybrid HSE06 and the GGAs PBEsol and RPBE were each set to relax the defect in that cell, and to move one light atom there along its stiffest axis. All keep that one lattice. Each method's own would change its values. There is no dispersion term, spin–orbit coupling, temperature or zero-point expansion of the lattice.", "lab_check": "For modes of heavier atoms, r²SCAN passed a check against 45 measured lines in semiconductors, with none in an oxide. It found no mode for one. Its harmonic values of the rest were 2.0% off on average and 9% at worst, and its changes between defects in one host were 8% off, with the right sign in 269 of the 270 that were over 3%. HSE06 was about 2% off, and PBEsol and RPBE 3 to 4% too low. Over both H and heavier atoms, 45 isotope shifts were 4.6% off. Most of the measured lines were read in abstracts, reviews and tables, and no mode in a gap of the host's bands was among them.", "known_error": "In 95 defects in oxides, nitrides and other crystals with wide gaps, a cell of about twice this size changed local modes by 0.5% on average and 2.6% at most, but for one that relaxed otherwise. A 2×2×2 k-mesh changed those of about 120 defects by 0.2% on average and 3% at most. Harder PAW files at 950 eV changed 115 defects' modes by 0.5% on average and 7% at most. Moving every atom changed three defects' by at most 0.2%. A mode near a band's edge can count as local in one cell and not in another, and one can be missed if it's weakly localised, above all in a gap, or if it lies mostly on a displaced neighbour. Under 1,000 cm⁻¹ HSE06's values, which come from its forces, are now and then rough. ", "definitions": "A local mode here lies outside the perfect crystal's phonon bands (over 1% above their top, or in a gap and 2.5% clear of them), and has at least 30% of its kinetic energy on the light atoms and their neighbours. The defect's other atoms may have modes of their own, which are given apart, and only where they were calculated and lie over 2% above the bands. The point group is that of the atoms within about 3 Å of the defect, to 0.05 Å. Modes that it makes degenerate are given as one, at their mean, since the cell's shape and its k-points can split them, and can lower the point group too. Wavenumbers are harmonic unless they're called anharmonic, and are for each element's commonest isotope. Whether a mode shows in infrared absorption or Raman scattering isn't calculated. A light atom's force constants and own wavenumbers are with every other atom held, along its three principal axes, and aren't lines of a spectrum. Its quartiles are those of the wavenumbers among which its kinetic energy along that axis is shared once all atoms move. Inside the host's bands these are rough, since they rest mostly on the perfect crystal's force constants, and are no sharp lines. A small v is a vacancy.", "notes": ["PBEsol has no values, as its electrons didn't keep one state with a gap."], "structure_in_r²SCAN": {"shape": "One B lies on a 4-fold site of Al, with 4 N at 1.59 to 1.68 Å. A 4-fold site of Al is empty, 3.17 Å from the B.", "point_group": "C1", "atoms_Å": {"B#1": "0.000 0.000 0.000", "N#2": "1.152 -0.903 -0.610", "N#3": "0.039 -0.003 1.660", "N#4": "0.034 1.579 -0.554", "N#5": "-1.362 -0.813 -0.567", "N#6": "3.167 -0.009 2.053"}, "largest_force_left_eV/Å": 0.009}, "electrons_in_r²SCAN": {"net_spin_μB": 2, "moments_in_the_atoms'_spheres_μB": {"N#2": 0.56, "N#5": 0.07, "N#6": 0.48}, "least_gap_within_one_spin_at_the_k_point_eV": 0.29, "energies_of_other_net_spins_above_it_unrelaxed_eV": {"0 μB, with every electron paired (opposed spins weren't tried, and may lie lower)": 0.87, "4 μB": 4.7}}, "top_of_the_host's_phonon_bands_in_r²SCAN": "898 cm⁻¹, from the force constants of a perfect cell of 160 sites. Those lack the long-range field of the longest longitudinal optical waves, which may lie higher, or in a gap. Without that field a gap among the optical bands can also close, and a mode in it then isn't listed.", "local_modes": "In r²SCAN none was found about B#1, whose motion is shared among the host's own modes, or only weakly localised.", "light_atoms_in_r²SCAN": [{"atom": "B#1", "neighbours_Å": {"N#2": 1.586, "N#3": 1.661, "N#4": 1.674, "N#5": 1.684}, "principal_axes": [{"axis": "-0.68 0.54 0.49", "force_constant_eV/Å²": 20.1, "own_wavenumber_cm⁻¹": 704, "quartiles_cm⁻¹": [570, 720, 860]}, {"axis": "0.15 -0.56 0.82", "force_constant_eV/Å²": 15.8, "own_wavenumber_cm⁻¹": 624, "quartiles_cm⁻¹": [530, 570, 750]}, {"axis": "0.72 0.63 0.30", "force_constant_eV/Å²": 12.5, "own_wavenumber_cm⁻¹": 556, "quartiles_cm⁻¹": [440, 530, 600]}]}], "own_wavenumber_of_B#1_along_its_stiffest_axis": {"by_method_cm⁻¹": {"r²SCAN": 704, "HSE06": 737, "RPBE": 682}, "methods'_range_as_%_of_their_mean": 7.8}, "bonds_by_method_Å": {"B#1–N#2": {"r²SCAN": 1.586, "HSE06": 1.591, "RPBE": 1.573}}, "host_crystal": {"primitive_cell_Å": ["3.1071 0.0000 0.0000", "-1.5536 2.6908 0.0000", "0.0000 0.0000 4.9789"], "supercell_matrices": {"72 sites": [[-3, -1, -1], [3, 1, -1], [0, -3, 1]]}}, "run_times": ["r²SCAN relaxation, force constants and local modes, in VASP, in the small cell (71 atoms): 7,503 s on 16 vCPUs (Intel Xeon).", "HSE06 relaxation and displacements, in VASP, in the small cell (71 atoms): 652 s on 32 vCPUs (AMD EPYC).", "PBEsol relaxation and displacements, in VASP, in the small cell (71 atoms): 593 s on 16 vCPUs (Intel Xeon).", "RPBE relaxation and displacements, in VASP, in the small cell (71 atoms): 503 s on 16 vCPUs (AMD EPYC).", "r²SCAN single point at another spin, in VASP, in the small cell, 2 runs (71 atoms): 72 to 234 s each on 16 vCPUs (AMD EPYC, Intel Xeon)."]}